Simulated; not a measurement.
{"subject": "Segregation of Zn to the Σ5 (001) twist boundary of Mo (bcc)", "series": ["Guests at the Σ5 (001) twist boundary of Mo (bcc), in which the guest changes", "Zn at the grain boundaries of Mo (bcc), in which the boundary changes", "Zn at the Σ5 (001) twist boundary of bcc metals, in which the host changes"], "method": "Plane-wave PAW r²SCAN, at a cutoff of 450 eV, with no spin–orbit coupling, zero-point energy or entropy. The periodic cell has 164 sites and one guest for every 0.99 nm² of the boundary, 10.0 Å from its images. Its size is fixed, and its second boundary, whose atoms are held, is 13.1 Å away. The learned potential PET-MAD proposed forms at the boundary from 29 starts. r²SCAN relaxed 7 of those forms, mostly the likeliest to be lowest. The perfect crystal, in a cell of 128 sites, was searched likewise. The starts had the guest both on sites and in holes, and an atom that it replaces goes to the perfect crystal. The boundary has more symmetry than the whole cell, so some of the forms that were relaxed may be near copies. Only the lowest of any that match is listed. A guest beside a vacancy wasn't tried, and a large one may lie lower there. Relaxations ran to 0.015 eV/Å, looser than the program's default, on 4 k-points with a Gaussian smearing of 0.25 eV. Each energy is a single point on 22 k-points, at a smearing of 0.15 eV, with a search for lower electronic states, extrapolated to no smearing. In those the program solves a few k-points and interpolates to the rest, which isn't its default, and the search's trials take a coarser mesh. The other cells' meshes are about as dense. The other methods are such single points on r²SCAN's lowest structures, scaled to their own volume of Mo: PBEsol (300 eV, lengths × 0.9932) and RPBE (300 eV, lengths × 1.008). Neighbours are an element's atoms up to 1.25 times as far as its nearest. A segregation energy is a form's energy less that of the guest's lowest form in the perfect crystal, so a negative one means that the boundary binds it. Whether the guest would dissolve or precipitate isn't tested.", "known_errors": "In our tests on 14 cases in metals, twice the area moved the lowest segregation energy by 0.04 eV on average (6% of the mean size, and at most 0.20 eV), and the change in the work of separation by 0.05 eV on average (5% of the mean size, and at most 0.39 eV). Harder searches on other potentials found a form over 0.05 eV lower, in the bulk or at the boundary, in none of 40 random cases, and on the faces in 1 of 40.", "lab_check": "This sort missed its lab check, of segregation energies in metals. Differences between guests' enthalpies in one metal were off by 0.43 eV, or 139% of their measured size. The median of three of our higher-energy boundaries stood for a polycrystal. Ours is the lowest site's energy at 0 K, while a measurement is made hot, and averages over many sites.", "clean_boundary": {"method": "r²SCAN", "crystal": "bcc", "sigma": 5, "disorientation_deg": 36.87, "energy_J_m2": 2.285, "excess_volume_A": 0.18, "work_of_separation_J_m2": 4.71, "roomiest_hole_radius_A": 2.09, "roomiest_hole_radius_in_the_bulk_A": 1.76, "repeat_in_coincidence_cells": 1, "found_by": "A search of 1,030 trials on interatomic potentials, ranked by the learned PET-MAD, varied the grains' slide, the boundary's number of atoms and its repeat, at the crystal's composition. r²SCAN relaxed the lowest candidates, and this is the lowest of those that ended soundly, or the simplest that ties with it. Another form lies within 3% of its energy."}, "in_the_perfect_crystal": [{"form": "in place of Mo", "r²SCAN": {"site_without_the_guest": {"neighbours": "14 Mo at a mean 2.91 Å", "Voronoi_volume_A3": 15.6}, "guest_to_neighbours_A": {"Mo": [2.76, 2.76, 2.76, 2.76, 2.76, 2.76, 2.76, 2.76, 3.11, 3.11, 3.11, 3.11, 3.11, 3.11]}, "guest_Voronoi_volume_A3": 15.9, "largest_move_of_the_host_A": 0.04, "guest_Bader_charge_e": -0.15}}], "at_the_boundary": [{"form": "in place of Mo, 0.4 Å from the plane", "r²SCAN": {"site_without_the_guest": {"neighbours": "10 Mo at a mean 2.78 Å", "Voronoi_volume_A3": 15.8}, "guest_to_neighbours_A": {"Mo": [2.56, 2.57, 2.65, 2.66, 2.68, 2.78, 2.85, 2.87, 2.89, 2.93]}, "guest_Voronoi_volume_A3": 15.6, "largest_move_of_the_host_A": 0.1, "guest_Bader_charge_e": -0.34, "segregation_energy_eV": -0.56}}, {"form": "in place of Mo, 1.9 Å from the plane", "r²SCAN": {"site_without_the_guest": {"neighbours": "11 Mo at a mean 2.83 Å", "Voronoi_volume_A3": 15.9}, "guest_to_neighbours_A": {"Mo": [2.56, 2.61, 2.69, 2.7, 2.79, 2.83, 2.92, 2.97, 3.0, 3.01, 3.07, 3.08]}, "guest_Voronoi_volume_A3": 16.3, "largest_move_of_the_host_A": 0.31, "guest_Bader_charge_e": -0.27, "segregation_energy_eV": -0.52}}, {"form": "in place of Mo, 1.9 Å from the plane (the tightest site)", "r²SCAN": {"site_without_the_guest": {"neighbours": "13 Mo at a mean 2.87 Å", "Voronoi_volume_A3": 15.3}, "guest_to_neighbours_A": {"Mo": [2.67, 2.67, 2.69, 2.69, 2.71, 2.71, 2.72, 2.72, 2.94, 3.0, 3.01, 3.33, 3.34]}, "guest_Voronoi_volume_A3": 15.2, "largest_move_of_the_host_A": 0.22, "guest_Bader_charge_e": -0.31, "segregation_energy_eV": -0.39}}, {"form": "in place of Mo, on the plane (the roomiest site)", "r²SCAN": {"site_without_the_guest": {"neighbours": "12 Mo at a mean 2.93 Å", "Voronoi_volume_A3": 17.3}, "guest_to_neighbours_A": {"Mo": [2.66, 2.67, 2.82, 2.82, 2.85, 2.86, 2.89, 2.9, 3.01, 3.02, 3.25, 3.25]}, "guest_Voronoi_volume_A3": 17.2, "largest_move_of_the_host_A": 0.17, "guest_Bader_charge_e": -0.15, "segregation_energy_eV": -0.31}}], "lowest_form": {"segregation_energy_eV": {"r²SCAN": -0.56, "PBEsol": -0.48, "RPBE": -0.45}, "agreement": "The methods agree on the sign. In r²SCAN, PBEsol and RPBE the boundary binds the guest. They span 0.11 eV, or 20% of the largest."}, "cohesion": {"method": "The cell is parted at the weakest cut that was found for the clean boundary (others may be as weak) by 13 Å of vacuum, with a dipole correction, and relaxed. The change in the work of separation is the guest's energy on the faces less that in its lowest form at the boundary (Rice and Wang's measure), so a positive one strengthens it and a negative one embrittles it. This is ideal brittle parting, with no plasticity, and it matters only as far as the guest gathers there. r²SCAN relaxed 4 of the potential's forms on the faces.", "lab_check": "This sort passed its lab check, of the sign of a guest's effect on cohesion in metals. Most of those measurements are loose, and the size of the change is unchecked.", "doubts": ["Some of these results are doubtful; see the notes after them."], "with_the_guest_in_its_lowest_form_on_or_just_under_either_face": {"form": "in place of Mo, in the outermost plane of a face", "r²SCAN": {"site_without_the_guest": {"neighbours": "8 Mo at a mean 2.83 Å"}, "guest_to_neighbours_A": {"Mo": [2.72, 2.72, 2.72, 2.73, 3.0, 3.03, 3.1, 3.12, 3.18]}, "largest_move_of_the_host_A": 0.2, "guest_Bader_charge_e": -0.23, "change_in_work_function_eV": -0.21, "segregation_energy_eV": -1.69}, "change_in_work_of_separation_eV_per_guest": {"r²SCAN": -1.13, "PBEsol": -1.27, "RPBE": -1.25}, "at_this_coverage": {"r²SCAN": {"J_m2": -0.18, "percent_of_the_clean_work": -3.9}}, "agreement": "The methods agree on the sign. In r²SCAN, PBEsol and RPBE it lowers the work of separation of the boundary. They span 0.14 eV, or 11% of the largest."}, "with_the_guest_left_where_that_cut_finds_it": {"form": "in place of Mo, 1.4 Å beneath the outermost plane of a face, though open to the vacuum", "r²SCAN": {"site_without_the_guest": {"neighbours": "5 Mo at a mean 2.67 Å"}, "guest_to_neighbours_A": {"Mo": [2.7, 2.7, 2.7, 2.7, 3.07, 3.2, 3.2, 3.2, 3.21]}, "largest_move_of_the_host_A": 0.49, "guest_Bader_charge_e": -0.22, "change_in_work_function_eV": 0.03, "segregation_energy_eV": -1.58}, "change_in_work_of_separation_eV_per_guest": {"r²SCAN": -1.01, "PBEsol": -1.07, "RPBE": -1.08}, "at_this_coverage": {"r²SCAN": {"J_m2": -0.16, "percent_of_the_clean_work": -3.5}}, "agreement": "The methods agree on the sign. In r²SCAN, PBEsol and RPBE it lowers the work of this parting, which isn't the easiest. They span 0.07 eV, or 6% of the largest."}, "notes_on_the_results": {"doubts": ["The host's moves on the faces count from a stored cell, which moves by up to 0.5 Å with no guest."]}}, "structure": {"about": "The lowest form at the boundary, relaxed in r²SCAN, in Å, from the guest outwards. The boundary is normal to z.", "cell": [[9.964, 0.0, 0.0], [0.0, 9.964, 0.0], [-1.984, 1.984, 26.197]], "atoms": "Zn 0.00 0.00 0.00; Mo 0.42 0.77 2.41; Mo 1.03 -1.96 -1.31; Mo -2.23 -0.64 -1.28; Mo -1.84 1.74 0.83; Mo 1.89 1.18 -1.50; Mo -1.16 -2.52 0.06; Mo -0.98 2.24 -1.45; Mo 2.81 -0.41 0.40; Mo 0.98 2.67 0.48; Mo -0.11 0.14 -2.93; Mo 1.23 -2.14 2.18; Mo -2.47 -0.44 2.18; Mo -0.62 -1.31 3.85; Mo -1.11 -2.77 -2.96; Mo 2.86 -0.81 -2.98; Mo 3.32 1.59 2.37; Mo -0.61 3.68 2.37; Mo 0.91 3.17 -2.97; Mo -3.10 1.17 -2.96; Mo -1.67 -3.40 2.35; Mo 0.64 -4.34 0.83; Mo -4.35 0.63 0.83; Mo -1.63 1.68 3.85; Mo 3.82 2.43 0.05; Mo 2.37 -0.32 3.85; Mo 3.12 -3.23 0.83; Mo -4.07 -2.16 0.39; Mo 1.37 2.69 3.84; Mo 0.88 -1.82 -4.50; Mo 4.77 0.11 -1.48; Mo -2.11 -0.80 -4.50; Mo 3.97 -2.75 -1.48; Mo 1.88 1.18 -4.55; Mo -0.22 -4.86 -1.46; Mo -3.08 -3.78 -1.47; Mo -3.93 3.02 -1.27; Mo 4.36 -1.30 2.38; Mo -2.20 4.62 0.49; Mo -1.10 2.18 -4.53; Mo -3.73 2.82 2.18; Mo 1.87 -3.80 -2.96; Mo 2.71 4.33 -1.27; Mo -4.07 -1.81 -2.96; Mo 3.89 2.22 -2.94; Mo 0.38 0.69 5.44; Mo -2.12 4.17 -2.96; Mo 2.53 4.52 2.16; Mo -3.61 -2.28 3.85; Mo 0.42 -4.29 3.84; Mo -2.60 -0.31 5.40; Mo -4.56 0.70 3.84; Mo 1.37 -2.29 5.39; Mo 3.33 -3.30 3.83; Mo -0.11 0.19 -6.09; Mo -1.61 -3.30 5.43; Mo -2.60 4.66 3.85; Mo 3.87 -2.80 -4.54; Mo -0.61 3.68 5.44; Mo -0.12 -4.80 -4.54; Mo -4.54 -4.19 2.37; Mo 3.37 1.68 5.44; Mo 4.86 0.19 -4.54; Mo -3.10 -3.79 -4.54; Mo 2.88 4.18 -4.50; Mo 2.87 -0.80 -6.11; Mo -1.11 -2.80 -6.10; Mo -4.09 3.17 -4.49; Mo 4.36 3.68 3.85; Mo 0.88 3.18 -6.11; Mo -3.11 1.19 -6.10; Mo 4.93 4.93 0.06; Mo -3.61 2.69 5.39; Mo 4.37 -1.30 5.44; Mo -0.61 -1.31 6.99; Mo -1.61 1.69 6.99; Mo 2.38 -0.31 7.00; Mo 1.88 -3.80 -6.10; Mo 4.86 -4.84 -2.95; Mo 2.39 4.68 5.39; Mo 3.87 2.18 -6.09; Mo -4.10 -1.81 -6.10; Mo 1.38 2.69 6.99; Mo -2.11 4.18 -6.10; Mo 0.88 -1.80 -7.65; Mo -2.10 -0.81 -7.66; Mo 1.87 1.20 -7.70; Mo -1.11 2.18 -7.66; Mo -3.60 -2.30 6.99; Mo 0.38 -4.29 6.99; Mo -4.60 -4.29 5.43; Mo -4.60 0.69 6.99; Mo 3.37 -3.30 6.98; Mo 0.39 0.68 8.56; Mo -2.60 4.67 7.00; Mo -2.60 -0.30 8.55; Mo 1.38 -2.30 8.54; Mo 4.37 3.68 6.99; Mo 3.87 -2.80 -7.67; Mo -0.11 -4.80 -7.70; Mo 4.87 0.18 -7.70; Mo -3.11 -3.79 -7.70; Mo 4.87 -4.80 -6.09; Mo 2.88 4.17 -7.66; Mo -0.10 0.19 -9.23; Mo -4.10 3.18 -7.65; Mo -1.62 -3.30 8.60; Mo -0.60 3.67 8.60; Mo 3.37 1.68 8.60; Mo -3.60 2.68 8.54; Mo 2.88 -0.77 -9.26; Mo -1.12 -2.84 -9.25; Mo 0.88 3.18 -9.24; Mo -3.13 1.19 -9.24; Mo 2.38 4.68 8.55; Mo 1.86 -3.79 -9.24; Mo -0.61 -1.33 10.13; Mo 3.86 2.15 -9.25; Mo -4.10 -1.80 -9.24; Mo -5.58 -1.31 8.60; Mo -2.10 4.21 -9.25; Mo -1.61 1.70 10.13; Mo 2.42 -0.31 10.15; Mo 1.38 2.68 10.13; Mo -4.60 -4.30 8.55; Mo 0.88 -1.80 -10.70; Mo -2.01 -0.74 -10.73; Mo -3.60 -2.31 10.13; Mo -1.22 2.12 -10.73; Mo 1.72 1.34 -10.92; Mo 3.37 -3.28 10.12; Mo -4.63 0.68 10.14; Mo -2.56 4.67 10.15; Mo 4.89 -4.80 -9.23; Mo 0.35 5.66 10.14; Mo 0.32 0.58 11.62; Mo 3.77 -2.86 -10.73; Mo -4.10 3.18 -10.70; Mo -2.54 -0.21 11.62; Mo 1.38 -2.31 11.60; Mo -3.26 -3.64 -10.92; Mo 0.04 -4.94 -10.92; Mo 5.02 0.04 -10.92; Mo -5.59 3.65 10.13; Mo -0.46 3.52 11.82; Mo -1.76 -3.15 11.82; Mo 3.22 1.83 11.82; Mo -3.60 2.67 11.60; Mo 2.98 -5.72 -10.73; Mo 2.81 -0.56 -12.26; Mo -0.04 -0.23 -12.65; Mo -1.06 -3.05 -12.26; Mo 2.45 4.77 11.62; Mo 3.93 1.94 -12.26; Mo -5.44 -1.46 11.82; Mo -3.19 1.61 -12.65; Mo 1.80 -3.37 -12.65; Mo -0.37 2.62 -13.04; Mo -2.86 -1.24 -13.04; Mo -2.17 -5.54 -12.26; Mo -4.66 5.56 11.62; Mo 2.13 3.74 -13.04; Mo 4.61 -2.36 -13.04; Mo 4.94 -5.21 -12.65"}, "run_times": ["relaxations with the learned potential PET-MAD, which propose the guest's sites, 3 runs (128 to 164 atoms): 49 to 229 s each on 16 vCPUs (AMD EPYC, Intel Xeon).", "r²SCAN relaxation, 4 runs (128 to 129 atoms): 177 to 478 s each on 8 vCPUs (AMD EPYC).", "r²SCAN single point, with a search for lower electronic states, in the DFT code, 8 runs (128 to 164 atoms): 340 to 2,172 s each on 16 vCPUs (AMD EPYC, Intel Xeon).", "r²SCAN single point, with a search for lower electronic states, in the DFT code, 2 runs (128 to 164 atoms): 38 to 82 s each on one H200.", "PBEsol stresses of the perfect crystal, for its lattice, in the DFT code (1 atoms): 5 s on 16 vCPUs (AMD EPYC).", "PBEsol single point, with a search for lower electronic states, in the DFT code, 3 runs (128 to 164 atoms): 22 to 29 s each on one H200.", "PBEsol single point, with a search for lower electronic states, in the DFT code (128 atoms): 144 s on 16 vCPUs (AMD EPYC).", "RPBE stresses of the perfect crystal, for its lattice, in the DFT code (1 atoms): 4 s on 16 vCPUs (AMD EPYC).", "RPBE single point, with a search for lower electronic states, in the DFT code, 3 runs (128 to 164 atoms): 20 to 32 s each on one H200.", "RPBE single point, with a search for lower electronic states, in the DFT code (128 atoms): 100 s on 16 vCPUs (AMD EPYC).", "r²SCAN relaxation, 9 runs (164 atoms): 344 to 894 s each on 16 vCPUs (Intel Xeon).", "PBEsol single point, with a search for lower electronic states, in the DFT code, 3 runs (164 atoms): 23 to 31 s each on one H100.", "RPBE single point, with a search for lower electronic states, in the DFT code, 3 runs (164 atoms): 26 to 36 s each on one H100.", "r²SCAN relaxation (164 atoms): 37 s on one H200.", "r²SCAN relaxation, 6 runs (164 atoms): 21 to 28 s each on one H100.", "r²SCAN single point, with a search for lower electronic states, in the DFT code, 2 runs (164 atoms): 87 to 97 s each on one H100."]}